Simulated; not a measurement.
{"material": "amorphous As₅₄Te₄₆", "family": "chalcogenide glasses", "design": {"Ge": 0, "As": 54, "Sb": 0, "Si": 0, "Ga": 0, "chalcogens": {"Te": 100}}, "nominal_atomic_percent": {"As": 54, "Te": 46.0}, "method": "One small cell of this glass, which a learned potential quenched from the melt. r²SCAN-D3 in the DFT code relaxed the atoms without spin, in a cell whose volume the potential had set, and HSE06 was run on the result. A gap lies between a cell's highest filled and lowest empty levels at Γ. The gap without tail states leaves about four orbitals per hundred atoms out of each band. The formation energy is from the elements' crystals, with no correction. The quench is many orders of magnitude faster than any real melt's, and the glass has no hydrogen or pores, so a deposited film may be denser or lighter. This composition may crystallise or unmix when it is really melted. In tests r²SCAN-D3 lowered the potential's resting cells by 20 to 75 meV/atom, so the potential's structures are approximate.", "check_against_measurements": "None of these values has been checked against measurements.", "atoms_in_the_cell": {"As": 44, "Te": 37}, "shows_crystalline_order": false, "formation_energy_ev_per_atom": 0.101, "r2scan_gap_ev": 0.376, "r2scan_gap_without_tail_states_ev": 1.039, "hse06_gap_ev": 0.639, "hse06_gap_without_tail_states_ev": 1.355, "relaxation": {"converged": true, "steps": 17, "energy_change_ev": -2.152, "largest_force_left_ev_per_angstrom": 0.046}, "structure_from_the_learned_potential": {"cubic_cell_side_angstrom": 13.611, "positions_angstrom": {"As": [[0.992, 5.692, 0.467], [9.826, 4.346, 6.029], [6.613, 13.369, 5.033], [11.666, 7.69, 0.878], [12.919, 11.015, 5.733], [4.922, 10.564, 5.359], [2.394, 13.409, 1.224], [2.947, 3.198, 12.099], [13.16, 12.697, 13.199], [1.936, 5.459, 11.771], [6.753, 3.176, 3.316], [6.429, 0.442, 0.683], [7.754, 2.529, 1.097], [8.109, 2.653, 6.664], [5.626, 13.397, 8.448], [7.684, 12.669, 7.193], [10.944, 0.141, 12.758], [7.453, 9.063, 7.286], [0.673, 2.199, 12.138], [2.603, 10.262, 6.113], [8.215, 1.537, 4.452], [9.478, 0.771, 7.442], [12.622, 13.44, 5.278], [1.01, 13.484, 11.312], [10.826, 5.539, 1.79], [3.104, 5.88, 4.904], [2.021, 0.64, 7.175], [10.24, 8.131, 12.475], [3.139, 8.544, 7.826], [8.819, 6.136, 12.117], [6.023, 8.316, 5.351], [0.756, 1.735, 0.986], [7.785, 12.073, 11.97], [4.544, 6.85, 6.684], [2.416, 11.899, 8.044], [8.152, 6.871, 8.307], [9.116, 1.011, 9.871], [3.469, 8.36, 2.021], [7.398, 7.569, 10.588], [10.971, 13.031, 10.359], [3.97, 6.784, 12.325], [11.716, 3.149, 4.833], [9.63, 11.781, 13.587], [10.77, 9.48, 2.351]], "Te": [[5.333, 5.984, 10.219], [12.731, 10.388, 12.047], [8.285, 5.295, 4.099], [5.585, 9.819, 8.929], [1.308, 4.947, 7.192], [9.281, 11.003, 10.096], [7.222, 6.358, 0.598], [13.329, 10.371, 2.817], [10.695, 7.623, 8.245], [2.338, 3.751, 1.669], [6.274, 10.078, 12.785], [12.594, 3.842, 8.903], [1.3, 9.454, 13.579], [13.538, 11.194, 8.4], [10.196, 8.336, 4.66], [12.545, 5.425, 3.792], [10.094, 3.359, 10.34], [1.521, 0.248, 4.639], [4.514, 0.942, 2.434], [6.056, 1.79, 10.1], [4.939, 1.279, 6.401], [11.784, 6.884, 10.68], [6.205, 3.833, 13.083], [8.159, 12.585, 2.032], [2.883, 8.972, 11.35], [0.576, 7.522, 7.641], [11.884, 13.093, 2.762], [10.862, 2.164, 2.544], [10.308, 10.808, 5.918], [13.089, 1.191, 8.232], [4.308, 10.75, 2.819], [4.944, 6.282, 2.895], [7.728, 9.12, 1.366], [12.324, 4.532, 13.426], [1.662, 7.898, 3.877], [3.343, 13.08, 12.417], [3.452, 2.79, 9.54]]}}, "structure_relaxed_by_dft": {"cubic_cell_side_angstrom": 13.611, "positions_angstrom": {"As": [[0.969, 5.389, 0.505], [9.583, 4.663, 6.133], [6.748, 13.274, 4.91], [11.662, 7.467, 0.946], [12.941, 10.934, 5.614], [5.067, 10.658, 5.47], [2.508, 13.162, 1.237], [3.056, 2.997, 12.196], [13.271, 12.44, 12.911], [1.929, 5.188, 11.777], [6.458, 3.649, 3.329], [6.426, 0.81, 0.674], [7.502, 2.984, 1.156], [7.977, 2.917, 6.746], [5.678, 13.559, 8.386], [7.748, 12.784, 7.177], [11.199, 0.175, 12.487], [7.507, 9.079, 7.315], [0.773, 1.942, 12.142], [2.734, 10.313, 6.158], [7.832, 1.935, 4.51], [9.432, 0.98, 7.216], [12.497, 13.322, 5.231], [1.271, 13.368, 11.199], [10.744, 5.294, 1.647], [2.988, 6.048, 4.853], [2.095, 0.517, 7.228], [10.094, 8.103, 12.698], [3.3, 8.589, 7.878], [8.717, 6.095, 12.247], [6.102, 8.41, 5.366], [0.813, 1.426, 0.968], [7.768, 12.439, 11.923], [4.577, 6.923, 6.563], [2.503, 11.827, 8.164], [8.241, 6.936, 8.44], [9.286, 1.239, 9.641], [3.314, 8.57, 2.094], [7.373, 7.567, 10.699], [10.917, 13.03, 10.142], [3.885, 6.623, 12.311], [11.455, 3.334, 5.195], [9.65, 12.03, 13.458], [10.791, 9.04, 2.668]], "Te": [[5.274, 6.065, 10.134], [12.743, 10.119, 11.886], [8.145, 5.597, 4.124], [5.722, 10.104, 8.883], [0.581, 4.958, 6.934], [9.117, 11.089, 10.121], [6.913, 6.673, 0.49], [13.028, 10.42, 2.439], [10.713, 7.871, 8.706], [2.369, 3.445, 1.664], [6.246, 10.547, 12.902], [13.354, 3.524, 9.173], [1.287, 9.274, 13.501], [13.55, 11.106, 8.283], [11.043, 7.868, 5.031], [12.43, 5.27, 3.69], [10.487, 3.495, 9.958], [1.391, 0.258, 4.698], [4.533, 0.792, 2.487], [6.234, 2.05, 9.88], [4.785, 0.976, 6.062], [11.724, 6.552, 10.938], [6.014, 4.054, 12.949], [8.388, 13.103, 1.89], [3.069, 8.979, 11.442], [0.623, 7.593, 7.801], [11.761, 12.879, 2.762], [10.191, 2.038, 3.292], [10.393, 10.5, 6.036], [13.23, 0.691, 8.401], [4.661, 10.681, 2.843], [4.382, 6.16, 2.618], [8.099, 9.292, 0.973], [12.32, 4.187, 13.44], [1.548, 8.059, 3.994], [3.555, 12.986, 12.45], [3.49, 2.686, 9.583]]}}, "run_times": ["a learned potential's quench at 0.5 K/ps in LAMMPS, 4 melts to a run, 4 runs (400 atoms): 6,303 to 6,362 s each on 4 vCPUs (AMD EPYC).", "a learned potential's quench of 6 small cells in LAMMPS (81 atoms): 248 s on 4 vCPUs (AMD EPYC).", "r²SCAN-D3 relaxation, 6 runs (78 to 81 atoms): 66 to 939 s each on 16 vCPUs (AMD EPYC, Intel Xeon).", "r²SCAN-D3 single point, 6 runs (78 to 81 atoms): 9 to 14 s each on 16 vCPUs (AMD EPYC).", "HSE06 single point, 6 runs (78 to 81 atoms): 25 to 105 s each on 16 vCPUs (AMD EPYC, Intel Xeon)."]}